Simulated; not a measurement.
{"formula": "RbSeO3F", "space_group": "Pnma", "property": "orbital make-up of the electronic states", "method": {"name": "r²SCAN, with Löwdin's projections of the states", "program": "our DFT code", "known_error": "In our tests on 61 crystals, our DFT code and VASP agreed within 0.05 eV on a centre and 1 point on a share nine times in ten, but another choice of orbitals often changes a share by 10 to 60% of itself, and typically moves a centre by 0.1 eV, or by 0.3 for an early metal's d and 0.7 for a metal's p."}, "notes": ["Our DFT code projects the states on free atoms' orbitals, made orthogonal by Löwdin's method, and our own script averages over energy, so counts and shares are approximate.", "A shell's centre is the mean energy of the middle 80% of its filled states, over all its element's atoms, and its marks are the means around their 10% and 90% points. Its count includes its share of the bonds, so a formally empty shell has one too.", "What a shell has below the lowest energy that is counted, as in the 2s bands of N, O and F, is left out, so its count can be short.", "Energies are from the valence-band top, and states are counted down to −12 eV, or −17 for Rb 4p. A shell may have gaps between its marks, so its centre is a mean and needn't be a level. Weight in a distant band can pull a mark far out, and the centre too.", "The shares of the highest filled and the lowest empty state are means over any states that are degenerate with them. Those within 0.3 eV can differ, since a flatter band nearby can outweigh that state.", "These states are calculated without spin–orbit coupling, which would split Rb 4p and Se 4p.", "The remaining notes are on the crystal's structure and ground state.", "The gap in r²SCAN is typically 20 to 30% too narrow, by our tests."], "caution": "Some of these results are doubtful; see the notes after them.", "values": {"filled_shells": {"Rb 4p": {"electrons_per_atom": 6.0, "centre_eV": -7.55, "lower_mark_eV": -7.6, "upper_mark_eV": -7.3}, "Se 4p": {"electrons_per_atom": 1.5, "centre_eV": -4.9, "lower_mark_eV": -6.5, "upper_mark_eV": -2.1}, "O 2p": {"electrons_per_atom": 4.8, "centre_eV": -1.67, "lower_mark_eV": -5.2, "upper_mark_eV": -0.2}, "F 2p": {"electrons_per_atom": 5.5, "centre_eV": -3.88, "lower_mark_eV": -6.9, "upper_mark_eV": -2.1}}, "shares_within_0.3_eV_of_the_valence_band_top_percent": {"O 2p": 99, "the rest": 1}, "shares_within_0.3_eV_of_the_conduction_band_bottom_percent": {"O 2p": 32, "F 2p": 6, "Se 4p": 1, "the rest": 61}, "shares_of_the_highest_filled_state_percent": {"O 2p": 99, "the rest": 1}, "shares_of_the_lowest_empty_state_percent": {"O 2p": 30, "F 2p": 5, "Se 4p": 1, "the rest": 64}}, "structure": {"cell": {"a": 8.395, "b": 6.703, "c": 7.56}, "sites": [["Rb", "4c", 0.1593, 0.25, 0.1738], ["Se", "4c", 0.082, 0.25, 0.692], ["O", "4c", 0.4533, 0.25, 0.9655], ["O", "8d", 0.0986, 0.048, 0.8067], ["F", "4c", 0.2642, 0.25, 0.572]], "relaxed_in": "r²SCAN", "starting_structure": "a guess, made by putting other elements into another crystal's structure, and relaxing or resizing it with learned potentials"}, "ground_state": {"method": "r²SCAN", "program": "our DFT code", "energy_above_hull_meV_per_atom": 0, "magnetic_order": "none"}, "notes_on_the_results": {"notes": ["The highest energy at which Rb 4p holds most of the states is −7.35 eV, and the next band begins 1.20 eV above that.", "The rest of the states lies in shells that aren't named, such as most elements' outer s, or in no orbital, as between the atoms. At the conduction-band bottom it is so large that the named shells are a poor description. Most metals' empty p shells aren't projected on, so their neighbours' counts and shares take in part of that weight.", "The remaining notes are on the crystal's structure and ground state.", "The crystal's relaxation moved far from the starting structure."]}, "run_times": {"this_property": ["Our DFT code, r²SCAN single point with density of states (24 atoms, 48 k-points, 504-point k-mesh for the density of states): 60 s on 16 vCPUs (Intel Xeon)."]}}